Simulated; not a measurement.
{"material": "amorphous Si₈₆Mg₁₄ oxynitride with 6% N", "family": "silicate, aluminate and oxynitride glasses", "design": {"Al": 0, "Mg": 14, "Sr": 0, "La": 0, "Y": 0, "Sc": 0, "Ta": 0, "Ti": 0, "nitrogen": 6}, "nominal_atomic_percent": {"Si": 30.65, "Mg": 4.99, "O": 60.5, "N": 3.86}, "method": "One small cell of this glass, which a learned potential quenched from the melt. r²SCAN in the DFT code relaxed the atoms without spin, in a cell whose volume the potential had set, and HSE06 was run on the result. A gap lies between a cell's highest filled and lowest empty levels at Γ, so tail and defect states count. The formation energy is from the elements' crystals and O₂ and N₂ molecules, with no correction. The quench is many orders of magnitude faster than any real melt's, and the glass has no hydrogen or pores, so a deposited film may be denser or lighter. This composition may crystallise, unmix or lose nitrogen when it is really melted.", "check_against_measurements": "None of these values has been checked against measurements.", "atoms_in_the_cell": {"Mg": 4, "N": 2, "O": 49, "Si": 24}, "shows_crystalline_order": false, "formation_energy_ev_per_atom": -2.831, "r2scan_gap_ev": 4.602, "hse06_gap_ev": 5.588, "relaxation": {"converged": true, "steps": 5, "energy_change_ev": -0.072, "largest_force_left_ev_per_angstrom": 0.057}, "structure_from_the_learned_potential": {"cubic_cell_side_angstrom": 10.387, "positions_angstrom": {"Mg": [[10.022, 4.61, 4.96], [0.817, 4.144, 1.75], [6.53, 10.267, 7.078], [6.605, 3.005, 5.538]], "N": [[5.095, 1.643, 4.662], [7.133, 1.486, 2.771]], "O": [[1.573, 8.971, 3.365], [2.522, 1.965, 6.063], [2.114, 6.353, 7.609], [1.019, 4.006, 7.045], [5.641, 8.712, 5.9], [8.535, 3.586, 5.855], [9.443, 8.42, 7.613], [7.592, 2.873, 0.467], [4.806, 6.337, 1.81], [7.074, 9.18, 8.499], [2.922, 0.277, 2.007], [3.481, 3.601, 9.017], [10.041, 6.104, 6.53], [1.299, 4.308, 3.733], [2.178, 6.668, 4.506], [0.139, 5.618, 9.125], [1.691, 1.841, 8.548], [6.676, 9.153, 3.579], [2.901, 8.94, 5.596], [1.74, 3.028, 0.559], [10.285, 1.723, 6.628], [4.433, 0.281, 6.905], [4.031, 4.993, 3.716], [8.996, 3.626, 2.548], [5.498, 10.263, 1.404], [8.039, 7.809, 5.491], [8.005, 5.129, 9.521], [3.981, 8.123, 7.86], [3.715, 1.275, 10.154], [2.267, 5.773, 1.902], [6.13, 3.558, 8.849], [7.521, 1.401, 6.552], [9.597, 5.591, 1.169], [3.469, 6.427, 9.9], [2.885, 8.209, 1.21], [0.588, 9.599, 1.113], [7.047, 5.551, 2.186], [5.959, 6.631, 4.267], [4.838, 3.011, 6.788], [0.304, 8.328, 5.412], [4.64, 5.519, 7.744], [9.204, 5.907, 3.807], [9.285, 10.124, 9.636], [4.642, 2.307, 1.98], [6.132, 3.877, 3.667], [9.548, 1.403, 1.413], [8.203, 9.641, 1.584], [8.686, 2.837, 8.445], [8.815, 7.571, 9.944]], "Si": [[4.135, 1.701, 5.991], [1.986, 9.366, 1.882], [9.224, 6.036, 10.02], [9.48, 7.661, 6.208], [0.751, 5.516, 7.637], [3.562, 6.615, 8.312], [1.317, 2.367, 7.085], [6.863, 10.195, 2.339], [4.212, 0.904, 1.266], [5.574, 5.5, 3.1], [1.743, 8.197, 4.735], [4.759, 3.95, 8.139], [9.528, 10.264, 0.839], [4.161, 9.053, 6.562], [3.415, 6.683, 1.099], [6.61, 8.013, 4.73], [2.604, 2.442, 9.771], [5.641, 2.335, 3.259], [8.586, 5.281, 2.505], [8.557, 8.839, 8.919], [8.794, 2.343, 6.883], [2.491, 5.389, 3.543], [8.285, 2.335, 1.83], [7.62, 3.572, 9.416]]}}, "structure_relaxed_by_dft": {"cubic_cell_side_angstrom": 10.387, "positions_angstrom": {"Mg": [[10.015, 4.616, 4.936], [0.826, 4.155, 1.762], [6.556, 10.27, 7.099], [6.627, 2.984, 5.512]], "N": [[5.063, 1.631, 4.646], [7.121, 1.483, 2.766]], "O": [[1.571, 8.974, 3.365], [2.52, 1.967, 6.1], [2.116, 6.347, 7.609], [1.014, 4.007, 7.052], [5.655, 8.722, 5.885], [8.547, 3.585, 5.834], [9.486, 8.396, 7.645], [7.595, 2.893, 0.47], [4.806, 6.379, 1.823], [7.1, 9.16, 8.494], [2.905, 0.29, 1.991], [3.457, 3.608, 9.018], [10.049, 6.097, 6.514], [1.302, 4.317, 3.743], [2.176, 6.666, 4.497], [0.126, 5.619, 9.118], [1.657, 1.849, 8.593], [6.691, 9.138, 3.573], [2.918, 8.929, 5.578], [1.757, 3.023, 0.593], [10.279, 1.727, 6.645], [4.442, 0.269, 6.905], [4.04, 4.999, 3.724], [8.981, 3.619, 2.575], [5.483, 10.248, 1.431], [8.054, 7.829, 5.513], [7.973, 5.161, 9.506], [4.007, 8.104, 7.838], [3.722, 1.279, 10.152], [2.281, 5.762, 1.904], [6.118, 3.546, 8.853], [7.525, 1.417, 6.563], [9.591, 5.565, 1.161], [3.46, 6.426, 9.896], [2.873, 8.214, 1.208], [0.573, 9.605, 1.123], [7.043, 5.553, 2.157], [5.992, 6.617, 4.271], [4.843, 2.999, 6.791], [0.314, 8.346, 5.422], [4.635, 5.504, 7.742], [9.202, 5.904, 3.781], [9.285, 10.12, 9.635], [4.626, 2.299, 1.976], [6.134, 3.866, 3.64], [9.544, 1.415, 1.385], [8.19, 9.65, 1.565], [8.682, 2.873, 8.437], [8.815, 7.576, 9.969]], "Si": [[4.129, 1.698, 5.989], [1.977, 9.372, 1.882], [9.215, 6.035, 10.021], [9.501, 7.665, 6.224], [0.743, 5.512, 7.634], [3.567, 6.607, 8.303], [1.306, 2.363, 7.117], [6.863, 10.19, 2.341], [4.211, 0.896, 1.263], [5.575, 5.512, 3.083], [1.745, 8.194, 4.726], [4.744, 3.931, 8.141], [9.52, 10.272, 0.835], [4.176, 9.047, 6.539], [3.409, 6.692, 1.105], [6.632, 8.008, 4.729], [2.6, 2.44, 9.797], [5.623, 2.332, 3.251], [8.575, 5.27, 2.496], [8.572, 8.828, 8.927], [8.79, 2.364, 6.882], [2.496, 5.385, 3.543], [8.282, 2.336, 1.829], [7.615, 3.595, 9.415]]}}, "run_times": ["a learned potential's quench at 7 K/ps in LAMMPS, 4 melts to a run, 4 runs (399 to 401 atoms): 4,051 to 4,096 s each on 4 vCPUs (AMD EPYC).", "a learned potential's quench of 6 small cells in LAMMPS (81 atoms): 196 s on 4 vCPUs (AMD EPYC).", "r²SCAN relaxation, 6 runs (79 to 81 atoms): 19 to 72 s each on 16 vCPUs (Intel Xeon).", "r²SCAN single point, 6 runs (79 to 81 atoms): 7 to 20 s each on 16 vCPUs (Intel Xeon).", "HSE06 single point, 6 runs (79 to 81 atoms): 19 to 37 s each on 16 vCPUs (Intel Xeon)."]}